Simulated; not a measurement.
{"material": "amorphous Sr₃₉Al₃₃Sc₁₉Si₉ oxide", "family": "silicate, aluminate and oxynitride glasses", "design": {"Al": 33, "Mg": 0, "Sr": 39, "La": 0, "Y": 0, "Sc": 19, "Ta": 0, "Ti": 0, "nitrogen": 0}, "nominal_atomic_percent": {"Sr": 16.6, "Al": 14.04, "Sc": 8.09, "Si": 3.83, "O": 57.45}, "method": "One small cell of this glass, which a learned potential quenched from the melt. r²SCAN in the DFT code relaxed the atoms without spin, in a cell whose volume the potential had set, and HSE06 was run on the result. A gap lies between a cell's highest filled and lowest empty levels at Γ, so tail and defect states count. The formation energy is from the elements' crystals and O₂ and N₂ molecules, with no correction. The quench is many orders of magnitude faster than any real melt's, and the glass has no hydrogen or pores, so a deposited film may be denser or lighter. This composition may crystallise or unmix when it is really melted.", "check_against_measurements": "None of these values has been checked against measurements.", "atoms_in_the_cell": {"Al": 11, "O": 46, "Sc": 7, "Si": 3, "Sr": 13}, "shows_crystalline_order": false, "formation_energy_ev_per_atom": -3.282, "r2scan_gap_ev": 4.201, "hse06_gap_ev": 5.197, "relaxation": {"converged": true, "steps": 8, "energy_change_ev": -0.105, "largest_force_left_ev_per_angstrom": 0.027}, "structure_from_the_learned_potential": {"cubic_cell_side_angstrom": 10.541, "positions_angstrom": {"Al": [[10.101, 4.489, 5.289], [0.197, 9.361, 10.019], [3.0, 10.142, 9.742], [6.401, 6.268, 7.012], [10.418, 1.783, 3.783], [8.511, 6.997, 4.883], [5.02, 6.342, 4.18], [3.008, 1.961, 4.496], [0.873, 5.03, 8.519], [6.053, 0.826, 4.061], [0.345, 4.519, 2.465]], "O": [[9.857, 5.625, 1.617], [10.398, 0.473, 10.372], [4.589, 4.373, 1.341], [3.521, 5.672, 3.497], [9.862, 2.736, 5.216], [2.417, 8.337, 7.101], [6.865, 10.315, 8.678], [0.734, 3.42, 9.143], [0.731, 4.942, 4.105], [10.146, 6.003, 9.306], [9.867, 8.436, 0.675], [7.223, 1.859, 10.358], [1.552, 1.27, 3.815], [10.169, 2.905, 2.391], [3.499, 3.013, 3.183], [9.983, 7.563, 5.718], [7.43, 7.461, 6.207], [3.922, 7.026, 0.288], [9.548, 0.299, 3.525], [1.911, 8.833, 10.208], [5.359, 6.897, 8.304], [2.092, 0.125, 8.214], [1.432, 8.345, 3.451], [0.001, 8.928, 8.285], [8.362, 1.816, 7.918], [6.249, 6.194, 2.913], [7.331, 5.279, 0.304], [5.288, 5.58, 5.775], [6.726, 0.481, 5.624], [5.722, 2.162, 8.099], [7.678, 5.144, 7.546], [3.309, 0.686, 0.515], [6.582, 2.414, 3.498], [2.939, 2.446, 6.173], [6.184, 10.342, 2.595], [2.477, 5.672, 8.322], [4.279, 0.725, 4.413], [0.517, 10.125, 6.09], [6.764, 8.013, 0.818], [8.071, 7.73, 8.91], [8.591, 5.234, 4.742], [4.37, 9.326, 9.038], [4.862, 8.092, 4.02], [1.941, 4.534, 1.672], [0.124, 5.009, 6.874], [8.44, 8.193, 3.618]], "Sc": [[3.428, 7.389, 8.906], [6.562, 8.351, 2.867], [5.594, 6.109, 0.897], [10.391, 9.168, 4.238], [6.272, 8.5, 9.41], [9.18, 6.688, 7.619], [8.745, 6.837, 0.227]], "Si": [[3.396, 4.427, 2.447], [7.015, 1.401, 8.79], [1.276, 9.448, 7.371]], "Sr": [[1.913, 6.711, 5.304], [7.356, 2.967, 5.947], [5.243, 1.984, 1.301], [4.583, 0.229, 6.898], [8.517, 0.1, 1.328], [3.339, 9.722, 2.833], [7.794, 4.284, 2.557], [1.457, 7.081, 1.313], [4.101, 4.015, 7.499], [1.324, 2.153, 0.589], [0.673, 1.975, 7.208], [8.419, 9.833, 6.834], [8.692, 3.799, 9.455]]}}, "structure_relaxed_by_dft": {"cubic_cell_side_angstrom": 10.541, "positions_angstrom": {"Al": [[10.111, 4.491, 5.257], [0.209, 9.373, 10.038], [3.002, 10.135, 9.755], [6.364, 6.275, 6.97], [10.446, 1.788, 3.768], [8.515, 7.001, 4.85], [5.006, 6.36, 4.157], [3.033, 2.025, 4.523], [0.859, 5.015, 8.49], [6.086, 0.829, 4.077], [0.352, 4.529, 2.447]], "O": [[9.865, 5.636, 1.598], [10.435, 0.473, 10.452], [4.58, 4.351, 1.3], [3.521, 5.731, 3.411], [9.874, 2.736, 5.198], [2.363, 8.315, 7.126], [6.849, 10.298, 8.714], [0.73, 3.407, 9.121], [0.748, 4.961, 4.084], [10.096, 5.973, 9.259], [9.867, 8.419, 0.658], [7.21, 1.834, 10.376], [1.588, 1.307, 3.842], [10.175, 2.916, 2.385], [3.523, 3.061, 3.202], [9.976, 7.558, 5.711], [7.416, 7.439, 6.173], [3.942, 6.978, 0.245], [9.595, 0.295, 3.511], [1.915, 8.815, 10.205], [5.34, 6.891, 8.277], [2.101, 0.136, 8.227], [1.42, 8.37, 3.48], [10.521, 9.0, 8.307], [8.343, 1.792, 7.94], [6.252, 6.201, 2.909], [7.331, 5.275, 0.312], [5.237, 5.59, 5.754], [6.747, 0.475, 5.641], [5.71, 2.137, 8.115], [7.611, 5.125, 7.535], [3.31, 0.688, 0.521], [6.638, 2.401, 3.515], [2.95, 2.523, 6.197], [6.172, 10.338, 2.613], [2.471, 5.65, 8.305], [4.306, 0.786, 4.432], [0.537, 10.138, 6.091], [6.751, 7.995, 0.807], [8.043, 7.695, 8.89], [8.592, 5.237, 4.732], [4.361, 9.302, 9.047], [4.873, 8.112, 4.023], [1.942, 4.544, 1.641], [0.089, 5.008, 6.854], [8.431, 8.218, 3.604]], "Sc": [[3.416, 7.372, 8.908], [6.553, 8.372, 2.864], [5.601, 6.082, 0.903], [10.391, 9.172, 4.278], [6.254, 8.474, 9.414], [9.117, 6.628, 7.581], [8.751, 6.826, 0.199]], "Si": [[3.395, 4.443, 2.414], [7.001, 1.387, 8.813], [1.267, 9.463, 7.392]], "Sr": [[1.911, 6.702, 5.324], [7.387, 2.937, 5.941], [5.255, 1.967, 1.343], [4.596, 0.195, 6.893], [8.548, 0.054, 1.337], [3.307, 9.782, 2.893], [7.803, 4.286, 2.567], [1.472, 7.104, 1.356], [4.146, 4.02, 7.566], [1.349, 2.161, 0.576], [0.702, 1.972, 7.177], [8.423, 9.824, 6.896], [8.681, 3.767, 9.461]]}}, "run_times": ["a learned potential's quench at 7 K/ps in LAMMPS, 4 melts to a run, 4 runs (397 to 400 atoms): 3,093 to 3,905 s each on 4 vCPUs (AMD EPYC).", "a learned potential's quench of 6 small cells in LAMMPS (80 atoms): 188 s on 4 vCPUs (AMD EPYC).", "r²SCAN relaxation, 6 runs (80 to 82 atoms): 29 to 87 s each on 16 vCPUs (AMD EPYC, Intel Xeon).", "r²SCAN single point, 6 runs (80 to 82 atoms): 7 to 13 s each on 16 vCPUs (Intel Xeon).", "HSE06 single point, 6 runs (80 to 82 atoms): 30 to 61 s each on 16 vCPUs (Intel Xeon)."]}